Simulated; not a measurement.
{"formula": "Hf3Ag2", "space_group": "I4/mmm", "property": "Bader charges", "method": {"name": "r²SCAN, with Bader's analysis of the density", "program": "our DFT code", "known_error": "In our tests on over 100 crystals, our DFT code's and VASP's mean charges of an element differed by 0.01 e in the median, and by about 0.3 e at most, in perchlorates, where our DFT code's match a calculation with all the electrons."}, "notes": ["Sites are numbered by element in the order of the structure's list, and are given only where an element's atoms differ by 0.05 e or more.", "A Bader charge is not an oxidation state: in a salt it's usually smaller, and in an alloy it also counts how the atoms share the space.", "Our own script averages the atoms' charges, and gives any maximum of the density on a bond between two like atoms of a non-metal or metalloid to those atoms.", "Electrons between the atoms, as in an electride, count as an atom's unless the density has a maximum there.", "The values leave out spin–orbit coupling."], "structure": {"cell": {"a": 3.378, "c": 17.45}, "sites": [["Hf", "2a", 0, 0, 0], ["Hf", "4e", 0, 0, 0.3884], ["Ag", "4e", 0, 0, 0.2059]], "relaxed_in": "r²SCAN", "starting_structure": "a guess, made by putting other elements into a known structure and scaling its cell"}, "values": {"mean_charges_e": {"Hf": 0.5, "Ag": -0.75}, "charges_of_unlike_sites_e": {"Hf1": 0.37, "Hf2": 0.57}, "mean_basin_volumes_Å3": {"Hf": 19.7, "Ag": 20.2}}, "ground_state": {"method": "r²SCAN", "program": "our DFT code", "energy_above_hull_meV_per_atom": 74, "magnetic_order": "none"}, "run_times": {"this_property": ["Our DFT code, r²SCAN single point with Bader charges (5 atoms, 1,125 k-points): 20 s on 4 vCPUs (AMD EPYC)."]}}